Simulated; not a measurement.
{"property": "nucleation of a metal on a surface: a small cluster, flat against heaped", "metal": "Mg", "atoms": 4, "substrate": "bare wurtzite ZnO(10-10)", "series": ["Mg clusters on bare wurtzite ZnO(10-10), by the number of atoms", "Clusters of 4 atoms on bare wurtzite ZnO(10-10), by the metal", "Clusters of 4 Mg atoms, by the substrate"], "slab": "The slab was cut from the bulk crystal, with 4 bilayers, of which the lowest 2 are held. Its back is bare and relaxed. Its cell has 128 atoms.", "method": "Plane-wave PAW DFT, with a dipole correction, a 2×2 k-mesh shifted off Γ and 0.03 eV of Gaussian smearing, from which the energies are extrapolated to none. r²SCAN+rVV10 (cutoff 570 eV) chose the structures. PBEsol (510 eV) and rev-vdW-DF2 (510 eV) relaxed those again wherever they give a value, with no wider search. All are on r²SCAN+rVV10's lattice. HSE06+D3(BJ) (510 eV) gives single points on r²SCAN+rVV10's structures. In the DFT code each final energy had a search for lower electronic states with collinear spins, which doesn't try every magnetic order. There is no spin–orbit, zero-point or thermal term, and no vibrations were calculated. The free atom is in each method's lowest state, which needn't be the real atom's.", "search": "The learned potentials PET-MAD-S v1.6.0 and PET-OMat-S v1.0.0 (with D3) and a third one relaxed 450 random, grown and altered starts, and any that split or came within 4.3 Å of its periodic image was dropped. r²SCAN+rVV10 at 450 eV on a 1×1 k-mesh shifted off Γ began to relax 24 of their low structures, and went on with 9, of which 5 had the full settings. A potential also chose some of the relaxations' steps, but every structure here ends on DFT's own forces (at most 0.06 eV/Å, or 0.08 in the other relaxed methods).", "definitions": "A cluster is heaped if an atom sits on top of others, or stands over 1.2 Å above one and clearly further from the slab, so an upright one counts. Any other is called flat, and can be tilted, puckered or even three-dimensional. Either may be a saddle. One under which a bond of the slab has parted counts apart, as reacted. Reactions, alloying and defects weren't searched for. But for their difference, the energies are of the lower of flat and heaped, and a positive binding is a gain.", "known_errors": "This method missed our own marks against measurements. In r²SCAN+rVV10, dimers' binding on metals had a median error of 47% (0.09 eV; always guessing the measured median gives 34%), too strong in 6 of 14, with the right sign in 10 of 11 changes over 0.1 eV. Lone atoms' binding, nearly all on metals, had a median error of 26% (0.53 eV; always guessing the measured median gives 15%), too strong in 21 of 26, with the right sign in 48 of 62 changes over 0.1 eV. Whether the flat cluster of six is the lower gave the observed wetting in 50 of 59 pairs, and wrongly said 'wets' in 9 and 'does not wet' in 0, while guessing that metals alone are wetted gets 50. No nitride, silica or passivated face was among these. A search of twice the effort from another seed, on 25 random pairs of this sort, ended over 0.1 eV lower for 8 of 129 structures and as much higher for 1 (by at most 1.2 eV, or 11% of that one's binding against free atoms). It found 6 forms that the first hadn't, and missed 3. With a denser mesh (and a metal one layer thicker) or a wider sheet, the binding per atom of 12 clusters of four against free atoms moved by at most 0.09 eV (2%). Heaped less flat moved by at most 0.11 eV (10% of its mean size), but for one case whose new search missed the lowest heap, by 2.0 eV.", "doubts": ["Some of these results are doubtful; see the notes after them."], "note": "Its flat form's atoms differ in height by 1.4 Å, so that form isn't a level layer.", "energies_eV": {"heaped less flat, for the whole cluster (positive if flat is lower)": {"r²SCAN+rVV10": 0.17, "PBEsol": 0.08, "rev-vdW-DF2": 0.21, "HSE06+D3(BJ)": 0.14}, "binding per atom, against lone adatoms": {"r²SCAN+rVV10": -0.13, "PBEsol": -0.2, "rev-vdW-DF2": -0.3, "HSE06+D3(BJ)": -0.02}, "binding of the last atom, against a lone adatom": {"r²SCAN+rVV10": -0.23, "PBEsol": -0.49, "rev-vdW-DF2": -0.61}, "energy per atom over the bulk metal": {"r²SCAN+rVV10": -0.09, "PBEsol": -0.06, "rev-vdW-DF2": -0.29}, "binding per atom, against free atoms": {"r²SCAN+rVV10": 1.91, "PBEsol": 1.78, "rev-vdW-DF2": 1.66, "HSE06+D3(BJ)": 1.76}, "binding against two clusters, of 2 and 2 atoms": {"r²SCAN+rVV10": -0.87, "PBEsol": -1.32, "rev-vdW-DF2": -1.25, "HSE06+D3(BJ)": -0.14}}, "agreement_on_the_sign": {"heaped less flat, for the whole cluster (positive if flat is lower)": "all 4 methods agree", "binding per atom, against lone adatoms": "too close to tell, as a value is within 0.04 eV of zero"}, "reacted_over_the_lowest_intact_in_r²SCAN+rVV10_eV": -1.16, "structures_in_r²SCAN+rVV10": {"surface_cell_ang": [[12.9, 0.0], [0.0, 10.39]], "flat": {"shape": "three-dimensional", "raised_atoms": 0, "distances_between_neighbours_ang": [2.99, 3.09, 3.25], "each_atom's_nearest_in_the_slab_ang": ["O 1.97, O 2.05", "O 1.99, O 2.03", "Zn 2.86, Zn 3.11, O 3.28", "O 1.97"], "heights_over_the_clean_slab's_highest_atom_but_H_ang": [1.43, 1.23, 2.59, 1.75], "largest_move_of_a_slab_atom_but_H_ang": 0.6, "atoms'_Hirshfeld_moments_muB": [0.0, 0.0, 0.0, 0.0], "moment_of_the_cell_muB": 0.0, "highest_filled_and_lowest_empty_level_on_the_mesh_from_the_vacuum_eV": [-3.82, -3.46], "binding_within_the_cluster_lifted_off_and_frozen_eV": 0.64, "binding_of_that_frozen_cluster_to_the_slab_eV": 7.0, "distance_to_its_periodic_image_ang": 5.3, "atoms_from_its_middle_ang": ["Mg 2.46 1.08 -0.32", "Mg -0.58 -3.08 -0.52", "Mg -0.12 -0.17 0.84", "Mg -1.76 2.17 0.00"], "nearest_slab_atoms_ang": ["O -2.08 1.23 -1.69", "O 1.18 1.25 -1.82", "O -1.95 -3.93 -1.68", "O 0.90 -3.87 -1.67", "O 4.09 1.25 -1.55", "Zn -0.59 -3.36 -3.01", "Zn 2.70 1.94 -2.86", "Zn 1.06 -0.79 -1.69", "Zn -2.08 4.47 -1.52", "O -0.50 -1.41 -2.74", "Zn -2.00 -0.73 -1.56", "Zn -0.48 1.85 -2.67", "Zn 4.29 -0.61 -2.04", "Zn -3.75 1.88 -2.56"]}, "heaped": {"shape": "three-dimensional", "raised_atoms": 1, "distances_between_neighbours_ang": [2.83, 2.87, 2.87, 3.34], "each_atom's_nearest_in_the_slab_ang": ["O 1.92", "O 1.97, O 1.97", "O 1.92", "Zn 3.18, Zn 3.18"], "heights_over_the_clean_slab's_highest_atom_but_H_ang": [1.74, 1.42, 1.74, 2.96], "largest_move_of_a_slab_atom_but_H_ang": 0.58, "atoms'_Hirshfeld_moments_muB": [0.0, 0.1, 0.0, 0.3], "moment_of_the_cell_muB": 0.0, "highest_filled_and_lowest_empty_level_on_the_mesh_from_the_vacuum_eV": [-3.66, -3.45], "binding_within_the_cluster_lifted_off_and_frozen_eV": 0.73, "binding_of_that_frozen_cluster_to_the_slab_eV": 6.74, "distance_to_its_periodic_image_ang": 6.3, "atoms_from_its_middle_ang": ["Mg -1.67 -1.59 -0.22", "Mg 0.00 2.77 -0.54", "Mg 1.67 -1.59 -0.23", "Mg 0.00 0.40 0.99"], "nearest_slab_atoms_ang": ["O -1.61 -2.52 -1.91", "O 1.61 -2.52 -1.91", "O -1.46 2.79 -1.87", "O 1.46 2.79 -1.87", "Zn 0.00 3.29 -3.13", "Zn 1.58 0.76 -1.75", "Zn -1.58 0.76 -1.75", "Zn 3.27 -1.81 -2.87", "Zn -3.27 -1.81 -2.87", "Zn 0.00 -1.77 -2.88"]}, "reacted": {"shape": "planar", "distances_between_neighbours_ang": [2.92, 3.11, 3.48], "each_atom's_nearest_in_the_slab_ang": ["O 1.95, O 1.95, O 1.95", "O 2.04, O 2.08", "O 2.01, O 2.05", "O 1.98, O 2.02, O 2.10"], "heights_over_the_clean_slab's_highest_atom_but_H_ang": [0.01, 1.12, 1.2, 0.68], "slab_bonds_parted": {"O–Zn": 5}, "largest_move_of_a_slab_atom_but_H_ang": 2.94, "bader_charge_e": 6.32, "atoms'_Hirshfeld_moments_muB": [0.0, 0.0, 0.0, 0.0], "moment_of_the_cell_muB": 0.0, "highest_filled_and_lowest_empty_level_on_the_mesh_from_the_vacuum_eV": [-3.56, -2.95], "distance_to_its_periodic_image_ang": 7.0, "atoms_from_its_middle_ang": ["Mg -1.20 -2.39 -0.74", "Mg 0.46 1.08 0.37", "Mg -2.60 0.57 0.45", "Mg 3.34 0.74 -0.07"], "nearest_slab_atoms_ang": ["O 0.40 -3.03 -1.65", "O -2.78 -3.01 -1.70", "O -1.28 -0.44 -0.68", "O 1.71 -0.34 -0.39", "O 3.79 1.93 -1.64", "O -4.17 -0.36 -0.50", "O 0.23 1.98 -1.49", "O 5.08 -0.34 -0.51", "Zn 0.28 0.07 -1.90", "Zn -2.81 0.10 -1.98", "Zn 4.52 0.25 -2.29", "O -2.86 2.03 -1.64", "Zn -1.35 2.80 -0.46", "Zn 2.13 3.17 0.22", "Zn -1.29 -4.49 0.93", "Zn 5.24 3.05 -1.06", "Zn -4.37 -2.25 -0.99", "Zn 1.97 -2.14 -1.01", "Zn -2.82 -5.01 -1.66", "Zn 0.45 -5.08 -1.56", "Zn 0.40 -2.62 -3.61", "O -1.23 -5.68 -0.70", "Zn -2.81 -2.59 -3.66", "Zn -4.42 3.01 -1.06"]}}, "states_in_HSE06+D3(BJ)": {"flat": {"moment_of_the_cell_muB": 0.0, "highest_filled_and_lowest_empty_level_on_the_mesh_from_the_vacuum_eV": [-3.78, -3.31]}, "heaped": {"moment_of_the_cell_muB": 0.0, "highest_filled_and_lowest_empty_level_on_the_mesh_from_the_vacuum_eV": [-3.61, -3.28]}, "clean slab": {"band_edges_from_the_vacuum_on_a_2x2_mesh_through_Gamma_eV": [-6.7, -4.17]}, "D3's_part_of_heaped_less_flat_which_can_jump_with_coordination_eV": 0.03}, "lone_adatom": {"binding_against_the_free_atom_eV": {"r²SCAN+rVV10": 2.04, "PBEsol": 1.97, "rev-vdW-DF2": 1.96, "HSE06+D3(BJ)": 1.77}, "in_r²SCAN+rVV10": {"each_atom's_nearest_in_the_slab_ang": ["O 1.97, O 1.97"], "heights_over_the_clean_slab's_highest_atom_but_H_ang": [1.42], "largest_move_of_a_slab_atom_but_H_ang": 0.3, "bader_charge_e": 1.17, "atoms'_Hirshfeld_moments_muB": [0.0], "moment_of_the_cell_muB": 0.0, "highest_filled_and_lowest_empty_level_on_the_mesh_from_the_vacuum_eV": [-4.4, -3.73]}}, "free_atom's_unpaired_electrons": {"r²SCAN+rVV10": 0.0, "PBEsol": 0.0, "rev-vdW-DF2": 0.0, "HSE06+D3(BJ)": 0.0}, "bulk_metal_cohesive_energy_eV": {"r²SCAN+rVV10": 1.82, "PBEsol": 1.72, "rev-vdW-DF2": 1.37}, "clean_slab_in_r²SCAN+rVV10": {"band_edges_from_the_vacuum_on_a_2x2_mesh_through_Gamma_eV": [-5.91, -4.65]}, "other_runs": "Those of the lone adatom, the clean slab and the other references are in this pair's record of two atoms, and each smaller cluster's in its own.", "notes_on_the_results": {"doubts": ["With 3 Mg a learned potential gave a lower structure that came too near its periodic image, such as an endless chain, so a larger cell may hold a lower and longer shape.", "With 1, 2, 3 and 4 Mg a reacted structure lies lower in r²SCAN+rVV10, so the intact ones that the energies use are only metastable.", "The program questioned the state or energy of the heaped cluster in HSE06+D3(BJ) (gap_may_close)."]}, "run_times": ["relaxations with a learned potential, and not DFT, 5 runs (132 atoms): 1 to 25 s each on one shared H100.", "search for a cluster's structures on the learned potential PET-MAD-S v1.6.0 (132 atoms): 817 s on 8 vCPUs (AMD EPYC).", "search for a cluster's structures on the learned potential PET-OMat-S v1.0.0 (132 atoms): 756 s on 8 vCPUs (AMD EPYC).", "r²SCAN+rVV10 points of a first look at a cluster, in the DFT code, 9 runs (132 atoms): 12 to 20 s each on one H100.", "r²SCAN+rVV10 points of a first look at a cluster (first steps chosen on PET-MAD-S v1.6.0, corrected to them), in the DFT code, 4 runs (132 atoms): 23 to 37 s each on one H100.", "r²SCAN+rVV10 points of a first look at a cluster (first steps chosen on PET-OMat-S v1.0.0, corrected to them), in the DFT code, 11 runs (132 atoms): 20 to 36 s each on one H100.", "r²SCAN+rVV10 points that relax a cluster, in the DFT code, 4 runs (132 atoms): 10 to 49 s each on one H100.", "r²SCAN+rVV10 points that relax a cluster (first steps chosen on PET-OMat-S v1.0.0, corrected to them), in the DFT code, 3 runs (132 atoms): 26 to 41 s each on one H100.", "r²SCAN+rVV10 points that relax a cluster (first steps chosen on PET-MAD-S v1.6.0, corrected to them), in the DFT code (132 atoms): 25 s on one H100.", "r²SCAN+rVV10 points that relax a cluster, with the search for lower states, in the DFT code, 2 runs (132 atoms): 38 to 121 s each on one H100.", "r²SCAN+rVV10 points that relax a cluster, with the search for lower states (first steps chosen on PET-OMat-S v1.0.0, corrected to them), in the DFT code, 2 runs (132 atoms): 47 to 68 s each on one H100.", "r²SCAN+rVV10 points that relax a cluster, with the search for lower states (first steps chosen on PET-MAD-S v1.6.0, corrected to them), in the DFT code (132 atoms): 56 s on one H100.", "PBEsol points that relax a cluster, with the search for lower states, in the DFT code (132 atoms): 32 s on one H100.", "rev-vdW-DF2 points that relax a cluster, with the search for lower states, in the DFT code (132 atoms): 31 s on one H100.", "HSE06+D3(BJ) single point of a cluster on its slab, with the search for lower states, in the DFT code, 2 runs (132 atoms): 89 to 193 s each on one H100.", "r²SCAN+rVV10 single points of a cluster lifted off its slab, with the search for lower states, in the DFT code, 2 runs (4 atoms): 11 to 18 s each on one H100.", "PBEsol points that relax a cluster, with the search for lower states (first steps chosen on PET-MAD-S v1.6.0, corrected to them), in the DFT code (132 atoms): 38 s on one H100.", "rev-vdW-DF2 points that relax a cluster, with the search for lower states (first steps chosen on PET-MAD-S v1.6.0, corrected to them), in the DFT code (132 atoms): 36 s on one H100."]}